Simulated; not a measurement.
{"formula": "Fr3Os2O8", "space_group": "R-3m", "property": "magnetic ground state among collinear orders", "method": {"name": "r²SCAN", "program": "dft", "known_error": "On oxides and halides that come out as metals without a U in our tests, it told rightly whether a magnet has a net moment or is an antiferromagnet in 25 of 44, and gave moments to 32 of 38 that have no magnetic order."}, "notes": ["The moments are spins alone, and a site's is that within a sphere whose radius is about 0.4 of its atom's shortest bond. That holds only a third to three quarters of a 4d or 5d ion's spin.", "A label such as O1 counts that element's sites, in the structure's order.", "The values with spin–orbit coupling rest on a further run, with no atom moved and the spins started along c. All the others leave it out.", "The polarisation is averaged over about 0.1 eV.", "Nearly all the compounds of Fr from which the hull is built are copies of like elements' compounds, so a missing competing phase is likelier than usual.", "Without a U, r²SCAN can turn an insulating oxide or halide with moments into a metal.", "The magnetic orders were compared without spin–orbit coupling, which is strong on Os, and can change which is lowest.", "r²SCAN can give a metal moments that are too large, or that the real one lacks, and can choose the wrong order."], "caution": "Some of these results are doubtful; see the notes after them.", "structure": {"cell": {"a": 6.545, "c": 23.819}, "sites": [["Fr", "3a", 0, 0, 0], ["Fr", "6c", 0, 0, 0.2025], ["Os", "6c", 0, 0, 0.4074], ["O", "6c", 0, 0, 0.3335], ["O", "18h", 0.1467, 0.8533, 0.5672]], "relaxed_in": "r²SCAN", "starting_structure": "a guess, made by putting other elements into another crystal's structure, with its cell estimated from like compounds, by learned potentials and a fit to DFT's volumes"}, "values": {"magnetic_order": "ferromagnetic", "kind_of_order_is_decided_in_this_method": false, "net_moment_μB_per_formula_unit": 3.0, "magnetisation_T": 0.12, "site_moments_μB": {"Os": 0.49, "O1": 0.14, "O2": 0.13}, "spin_polarisation_at_fermi_level_percent": 100, "whole_band_gap_of_the_insulating_spin_eV": 3.92, "with_spin_orbit": {"sizes_of_spin_moments_μB": {"Os": 0.48}, "net_spin_moment_μB_per_formula_unit": 2.93}, "without_it_on_the_same_k_points": {"sizes_of_spin_moments_μB": {"Os": 0.49}, "net_spin_moment_μB_per_formula_unit": 3.0}, "list_of_orders": [{"order": "parallel spins", "energy_meV_per_magnetic_atom": 0}, {"order": "spins opposed in none of the Os–Os pairs at 4.41 Å, all at 5.16 Å and none at 5.19 Å", "energy_meV_per_magnetic_atom": 0.1}, {"order": "spins opposed in none of the Os–Os pairs at 4.41 Å, none at 5.16 Å and all at 5.19 Å", "energy_meV_per_magnetic_atom": 1.3}, {"order": "spins opposed in all of the Os–Os pairs at 4.41 Å, none at 5.16 Å and none at 5.19 Å", "energy_meV_per_magnetic_atom": 6.4}]}, "ground_state": {"method": "r²SCAN", "program": "dft", "energy_above_hull_meV_per_atom": 0}, "notes_on_the_results": {"notes": ["By their coarse meshes of k-points, the list's energies can be several meV off.", "The magnetic order is undecided, since the lowest states are too close to rank with confidence. One of them has opposed spins and no net moment, and the values are for another.", "This is the lowest state found from 20 collinear starts. The list's distances and energies, per Os, are from rougher runs with fewer k-points, on one structure close to the final one. With the two compared states relaxed and with the full k-points, the best other state lies 0.2 meV per Os higher. The list leaves out further states, from +7.8 up.", "Parallel spins gain 14.3 meV per Os on leaving the crystal's symmetry, under which the electrons share a degenerate level's orbitals equally. That comes from filling some of those orbitals rather than others, together with the distortion, and mostly from the filling if the atoms hardly move.", "A distortion to a lower symmetry strains the crystal by up to 0.2% and shifts atoms by up to 0.09 Å, which is averaged out in the structure that is given.", "It is a half-metal, with its gap in the minority spin."]}}